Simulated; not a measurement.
{"material": "Fd-3m Si(100) on P4/nmm SmSF(001)", "family": "junctions of semiconductors and insulators", "design": {"substrate": "SmSF", "film": "Si", "fit": 1}, "method": "One abrupt interface between two stoichiometric slabs in vacuum, at 0 K, with the film strained to the substrate. Indices are on the axes of each space group's standard setting. Each crystal was relaxed beforehand in r²SCAN+rVV10 in VASP. The learned potential PET-MAD ranked its faces and endings, and with D3 chose the arrangement, and but for magnetic metals and some other magnets set the film's thinning and inner displacements and each slab's far face, which DFT holds as they are. r²SCAN+rVV10 in our DFT code (PAW, 480 eV, dipole correction) relaxed up to 6 Å on each side of the interface, and the same atoms of each slab alone, for up to three pairs of endings. The values are those of the pair with the highest work of separation less the cost of its two cuts, which is the potential's less what the bare slabs gain in DFT. Band edges are those of the unstrained bulk crystals in HSE06, plus any spin–orbit shift from r²SCAN in VASP, lined up by the atoms' potentials in each slab's middle, and followed to the interface along any field there.", "check_against_measurements": {"summary": "The valence offsets were compared with published measurements on 103 pairs, whatever face was measured, and the conduction offsets on 40, many of them derived from measured gaps. They were 0.91 and 0.93 eV off (root mean square). Half of the valence offsets were within 0.38 eV, but 19 missed by over 1 eV, and the worst by 3.9 eV. Sorted afterwards, those with a face that is said to be made neutral by a partly filled plane, or with a warning of a field, did no better than predicting no change, and those with a gap of over 6 eV were about 1.2 eV off. The work and the dipole are unchecked. About a fifth of the library was added after this comparison: most of its magnets, ordered alloys and semimetals, every crystal of over 24 atoms, and those with Pr, Nd or a noble gas.", "properties": {"valence offset": {"bar": "missed, with a mean error in a change of 0.92 eV, against a bar of 0.35 and 1.76 for predicting no change", "least_change_taken_as_resolved": "0.95 eV"}, "conduction offset": {"bar": "missed, with a mean error in a change of 0.70 eV, against a bar of 0.35 and 1.42 for predicting no change", "least_change_taken_as_resolved": "0.95 eV"}}}, "known_limit": "Where our DFT code holds a lanthanide's 4f shell in the core, it uses pslibrary's PAW files with an added f projector. That projector was set by agreement with VASP, so a repeat in VASP isn't wholly independent. Our DFT code often warns that a k-mesh, which is shifted off Γ, lacks the crystal's symmetry. For 107 bulk crystals with that warning, the HSE06 gaps were within 0.1 eV of VASP's. Its effect on the slabs is untested.", "warnings": ["The 4f electrons of Sm are held in the core, as for a trivalent atom, by pslibrary's PAW files with an added f projector that was set by agreement with VASP.", "Nothing tests how far the two crystals would react in time, or whether this interface could be grown. Other faces, endings or oxygen contents can give very different values."], "caution": "Some of these results are doubtful; see the notes after them.", "substrate": {"formula": "SmSF", "space_group": "P4/nmm", "lattice_lengths_A": [3.866, 3.866, 6.854], "face": "(001)", "cells_in_the_ending": 1, "outer_planes_before_relaxing": "S, Sm at 0.9 Å, F₂ at 2.4 Å", "on_the_relaxed_bare_face": "each element's outermost atom lies at a depth of 0.0 Å for S, 0.9 Å for Sm and 2.5 Å for F", "hse06_gap_eV": 2.04, "r2scan_rvv10_gap_without_spin_orbit_coupling_eV": 1.6, "spin_orbit_coupling_included": true, "bare_ionisation_energy_eV": 7.12, "bare_electron_affinity_eV": 5.09}, "film": {"formula": "Si", "space_group": "Fd-3m", "lattice_lengths_A": [5.431, 5.431, 5.431], "face": "(100)", "cells_in_the_ending": 1, "outer_planes_before_relaxing": "Si, Si at 1.4 Å, Si at 2.7 Å", "note": "The lattice lengths are the unstrained crystal's, and the bare levels the strained film's.", "hse06_gap_eV": 1.12, "r2scan_rvv10_gap_without_spin_orbit_coupling_eV": 0.72, "spin_orbit_coupling_included": false, "bare_ionisation_energy_eV": 5.68, "bare_electron_affinity_eV": 4.56}, "fit": "1 cell of Si(100) on 1 of SmSF(001), with [01-1] along [100], in 14.9 Å² and 37 atoms; the film is strained by +0.7% and +0.7% in the plane and −0.5% along its normal", "values": {"valence_offset_eV": 1.9, "conduction_offset_eV": 0.98, "work_of_separation_J_per_m2": 1.16, "shortest_distance_across_A": 2.34, "interface_dipole_eV": 0.46, "alignment": "staggered (type II), with the lower conduction edge in SmSF and the higher valence edge in Si"}, "standard_errors": {"valence_offset_eV": 0.2, "conduction_offset_eV": 0.2, "interface_dipole_eV": 0.2}, "definitions": {"valence_offset_eV": "The film's valence edge less the substrate's.", "conduction_offset_eV": "The film's conduction edge less the substrate's.", "work_of_separation_J_per_m2": "The energy to part the interface into two relaxed slabs, with the film still strained.", "shortest_distance_across_A": "The shortest distance between an atom of the substrate and one of the film.", "interface_dipole_eV": "How far joining raises the film's levels against the substrate's, from where a common vacuum level puts them.", "standard_errors": "Rough allowances for tied endings, a field in a slab, charge in r²SCAN's bands or a semimetal's gap on the k-mesh. They aren't statistical, and leave out the method's own error."}, "search": ["the learned potential PET-MAD, with D3's dispersion, relaxed 32 placings, and has a work of separation of 1.11 J/m² for this one", "SmSF ends, before relaxing and in one cell of its face, in S, Sm at 0.9 Å, F₂ at 2.4 Å", "Si ends, before relaxing and in one cell of its face, in Si, Si at 1.4 Å, Si at 2.7 Å", "the far face of Si, away from the interface, is capped with hydrogen, which the count of atoms includes", "the potential has no spin, and was given Y in place of Sm"], "other_endings": [], "bonding": "shortest distance across 2.34 Å (Si–S, the film's atom first); contacts within 1.17 times their covalent radii and 0.7 Å of both atoms' shortest: Si–S 6.7 per nm² at 2.34 Å", "structure": {"cell_A": [[3.866, 0.0, 0.0], [0.0, 3.866, 0.0], [0.0, 0.0, 57.6]], "symbols": "S Sm F F Sm S S Sm F F Sm S S Sm F F Sm S Si Si Si Si Si Si Si Si Si Si Si Si Si Si Si Si Si H H", "substrate_atoms": 18, "positions_from_the_learned_potential_A": [[1.94, 0.0, 7.26], [0.01, 1.93, 8.19], [0.01, 3.87, 9.7], [1.94, 1.93, 9.7], [1.93, 0.0, 11.22], [0.0, 1.93, 12.02], [1.93, 0.0, 14.04], [0.0, 1.93, 14.9], [0.0, 0.0, 16.46], [1.93, 1.93, 16.46], [1.93, 0.0, 18.02], [0.0, 1.93, 18.88], [1.93, 0.0, 20.9], [3.86, 1.93, 21.66], [0.0, 3.85, 23.24], [1.92, 1.93, 23.25], [1.98, 0.03, 24.7], [3.83, 1.96, 25.59], [2.75, 1.34, 48.97], [3.07, 3.28, 47.69], [1.14, 3.27, 46.34], [1.11, 1.34, 44.99], [3.04, 1.33, 43.64], [3.04, 3.27, 42.29], [1.11, 3.27, 40.94], [1.11, 1.33, 39.59], [3.04, 1.33, 38.24], [3.04, 3.27, 36.89], [1.11, 3.27, 35.54], [1.11, 1.33, 34.19], [3.04, 1.33, 32.84], [3.04, 3.27, 31.49], [1.11, 3.29, 30.14], [1.07, 1.36, 28.77], [3.01, 0.87, 27.48], [3.33, 1.34, 50.34], [1.29, 1.35, 49.2]], "relaxed_positions_A": [[1.94, 0.0, 7.26], [0.01, 1.93, 8.19], [0.01, 3.87, 9.7], [1.94, 1.93, 9.7], [1.93, 0.0, 11.22], [0.0, 1.93, 12.02], [1.93, 0.0, 14.04], [0.0, 1.93, 14.9], [0.0, 0.0, 16.46], [1.93, 1.93, 16.46], [1.93, 0.0, 18.02], [0.0, 1.93, 18.88], [1.93, 0.0, 20.9], [3.87, 1.93, 21.75], [0.0, 3.86, 23.3], [1.92, 1.94, 23.32], [2.0, 0.03, 24.85], [3.85, 1.97, 25.75], [2.75, 1.34, 49.12], [3.08, 3.27, 47.84], [1.14, 3.27, 46.49], [1.11, 1.33, 45.14], [3.04, 1.33, 43.79], [3.04, 3.26, 42.44], [1.11, 3.26, 41.09], [1.11, 1.33, 39.74], [3.04, 1.33, 38.39], [3.04, 3.26, 37.04], [1.11, 3.26, 35.69], [1.11, 1.33, 34.34], [3.04, 1.33, 32.99], [3.04, 3.26, 31.63], [1.11, 3.27, 30.27], [1.08, 1.34, 28.9], [3.02, 0.83, 27.61], [3.33, 1.34, 50.49], [1.29, 1.34, 49.35]], "largest_force_eV_per_A": 0.077}, "notes_on_the_results": {"warnings": ["Alone, the slab of Si has states deep in its gap, as a face that isn't fully reconstructed does. Its bare levels, the dipole and the work may therefore be far from a real surface's, and so may the line-up where the crystals hardly bond.", "In r²SCAN's narrower gaps the two crystals' bands overlap, so charge that passes between them may make the offsets too small."]}, "run_times": ["structure search with the learned potential PET-MAD and D3 (37 atoms): 67 s on 16 vCPUs (AMD EPYC).", "r²SCAN+rVV10 potentials and edges of a bulk crystal in our DFT code, 2 runs (2 to 6 atoms): 4 to 5 s each on 16 vCPUs (AMD EPYC, Intel Xeon).", "HSE06 band edges of a bulk crystal in our DFT code (6 atoms): 72 s on 16 vCPUs (Intel Xeon).", "HSE06 band edges of a bulk crystal in our DFT code (2 atoms): 6 s on 16 vCPUs (Intel Xeon).", "r²SCAN+rVV10 relaxation of a slab in our DFT code, 3 runs (18 to 37 atoms): 20 to 56 s each on 16 vCPUs (AMD EPYC, Intel Xeon).", "r²SCAN+rVV10 single point of a slab in our DFT code, 3 runs (18 to 37 atoms): 8 to 37 s each on 16 vCPUs (AMD EPYC, Intel Xeon)."]}